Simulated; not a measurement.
{"material": "Pmn2₁ WTe₂(001) on F-43m GaP(110)", "family": "metals on semiconductors and insulators", "design": {"substrate": "GaP", "film": "WTe2", "fit": 1}, "method": "One abrupt interface between two stoichiometric slabs in vacuum, at 0 K, with the film strained to the substrate. Indices are on the axes of each space group's standard setting. Each crystal was relaxed beforehand in r²SCAN+rVV10 in VASP. The learned potential PET-MAD ranked its faces and endings, and with D3 chose the arrangement, and but for magnetic metals and some other magnets set the film's thinning and inner displacements and each slab's far face, which DFT holds as they are. r²SCAN+rVV10 in our DFT code (PAW, 480 eV, dipole correction) relaxed up to 6 Å on each side of the interface, and the same atoms of each slab alone, for up to three pairs of endings. The values are those of the pair with the highest work of separation less the cost of its two cuts, which is the potential's less what the bare slabs gain in DFT. Band edges are those of the unstrained bulk crystals in HSE06, plus any spin–orbit shift from r²SCAN in VASP, lined up by the atoms' potentials in each slab's middle, and followed to the interface along any field there.", "check_against_measurements": {"summary": "The barriers were compared with published measurements on 249 pairs, whatever face was measured and with a pair's two barriers related by its measured gap, and were 0.45 eV off for electrons and 0.53 for holes (root mean square), with the largest misses on wide gaps. Their differences between two substrates under one metal beat predicting none, though for electrons only narrowly without the gaps of over 5 eV, but those between two metals on one substrate didn't: they were 0.44 eV off against 0.38, though 70% of those measured at 0.2 eV or more had the right sign. The works were compared with those of 62 pairs, mostly from liquid drops on ceramics or glass and then raised by 28% (the median by which the solid metals' calculated surface energies exceed their liquids' measured surface tensions), and were 0.76 J/m² too high on average, most of all on nitrides, SiC and diamond, and their differences were worse than predicting none (1.04 against 0.54 J/m²). The dipole is unchecked. Where two metals' barriers were calculated to differ by 0.65 eV or more, the measured difference was typically a third of that, so a ranking of metals is the calculation's, and may not hold in real contacts. The 25 electron barriers that were calculated at 0.6 eV or less, with 1.5 eV or more for holes, were 0.5 eV too low on average. About a fifth of the library was added after this comparison: most of its magnets, ordered alloys and semimetals, every crystal of over 24 atoms, and those with Pr, Nd or a noble gas. Eleven electron barriers with those metals, seven of them Cr's, were then 0.77 eV off, or 0.43 without Cr on BN, which was 2.2 eV too low. Three more were stopped unfinished.", "properties": {"electron barrier": {"bar": "missed, with an error in a change of substrate of 0.63 eV, against a bar of 0.40 and 1.31 for predicting no change", "least_change_taken_as_resolved": "0.65 eV"}, "hole barrier": {"bar": "missed, with an error in a change of substrate of 0.80 eV, against a bar of 0.40 and 1.71 for predicting no change", "least_change_taken_as_resolved": "0.8 eV"}}, "failed": {"a barrier's change between two metals on one substrate": "an error of 0.44 eV, against a bar of 0.40 and 0.38 for predicting no change", "work of separation": "an error in a change of 1.04 J/m², against a bar of 0.45 and 0.54 for predicting no change"}}, "known_limit": "Against measurements of liquid metals on crystals with a gap, this method's works of separation did worse than predicting no change. They are those of ideal, clean faces, and can be many times the measured ones, above all on diamond, SiC and nitrides. Our DFT code often warns that a k-mesh, which is shifted off Γ, lacks the crystal's symmetry. For 107 bulk crystals with that warning, the HSE06 gaps were within 0.1 eV of VASP's. Its effect on the slabs is untested.", "warnings": ["Nothing tests how far the two crystals would react in time, or whether this interface could be grown. Other faces, endings or oxygen contents can give very different values."], "caution": "Some of these results are doubtful; see the notes after them.", "substrate": {"formula": "GaP", "space_group": "F-43m", "lattice_lengths_A": [5.434, 5.434, 5.434], "face": "(110)", "cells_in_the_ending": 1, "outer_planes_before_relaxing": "GaP, GaP at 1.9 Å", "on_the_relaxed_bare_face": "each element's outermost atom lies at a depth of 0.0 Å for P and 0.6 Å for Ga", "hse06_gap_eV": 2.21, "r2scan_rvv10_gap_without_spin_orbit_coupling_eV": 1.79, "spin_orbit_coupling_included": true, "bare_ionisation_energy_eV": 5.75, "bare_electron_affinity_eV": 3.53}, "film": {"formula": "WTe2", "space_group": "Pmn2_1", "lattice_lengths_A": [3.497, 6.279, 14.387], "face": "(001)", "cells_in_the_ending": 1, "outer_planes_before_relaxing": "Te, Te at 0.6 Å, W₂ at 2.1 Å", "on_the_relaxed_bare_face": "each element's outermost atom lies at a depth of 0.0 Å for Te and 2.0 Å for W", "note": "The lattice lengths are the unstrained crystal's, and the bare levels the strained film's.", "bare_work_function_eV": 4.36}, "fit": "6 cells of WTe₂(001) on 6 of GaP(110), with [100] along [1-1-2], in 125.3 Å² and 192 atoms; the film is strained by −0.1% and −4.8% in the plane and +3.5% along its normal", "values": {"electron_barrier_eV": 0.95, "hole_barrier_eV": 1.27, "work_of_separation_J_per_m2": 0.26, "shortest_distance_across_A": 3.54, "interface_dipole_eV": -0.12}, "standard_errors": {}, "definitions": {"electron_barrier_eV": "The substrate's conduction edge less the Fermi level.", "hole_barrier_eV": "The Fermi level less the substrate's valence edge.", "work_of_separation_J_per_m2": "The energy to part the interface into two relaxed slabs, with the film still strained.", "shortest_distance_across_A": "The shortest distance between an atom of the substrate and one of the film.", "interface_dipole_eV": "How far joining raises the film's levels against the substrate's, from where a common vacuum level puts them."}, "search": ["the learned potential PET-MAD, with D3's dispersion, relaxed 32 placings, and has a work of separation of 0.29 J/m² for this one", "GaP ends, before relaxing and in one cell of its face, in GaP, GaP at 1.9 Å", "WTe₂ ends, before relaxing and in one cell of its face, in Te, Te at 0.6 Å, W₂ at 2.1 Å"], "other_endings": [], "bonding": "shortest distance across 3.54 Å (Te–P, the film's atom first); contacts within 1.17 times their covalent radii and 0.7 Å of both atoms' shortest: none", "structure": {"cell_A": [[3.843, 5.434, 0.0], [-15.371, 10.869, 0.0], [0.0, 0.0, 46.08]], "symbols": "Ga P Ga P Ga P Ga P Ga P Ga P Ga P Ga P Ga P Ga P Ga P Ga P Ga P Ga P Ga P Ga P Ga P Ga P Ga P Ga P Ga P Ga P Ga P Ga P Ga P Ga P Ga P Ga P Ga P Ga P Ga P Ga P Ga P Ga P Ga P Ga P Ga P Ga P Ga P Ga P Ga P Ga P Ga P Ga P Ga P Ga P Ga P Ga P Ga P Ga P Ga P Ga P Ga P Ga P Ga P Ga P Ga P Ga P Ga P Ga P Te Te W W Te Te Te Te W W Te Te Te Te W W Te Te Te Te W W Te Te Te Te W W Te Te Te Te W W Te Te Te Te W W Te Te Te Te W W Te Te Te Te W W Te Te Te Te W W Te Te Te Te W W Te Te Te Te W W Te Te", "substrate_atoms": 120, "positions_from_the_learned_potential_A": [[-9.61, 13.21, 7.47], [-11.53, 12.07, 6.87], [-11.53, 10.87, 8.92], [-13.45, 9.51, 9.0], [-9.61, 13.57, 10.93], [-11.53, 12.2, 10.9], [-11.53, 10.87, 12.83], [-13.45, 9.51, 12.83], [-9.61, 13.59, 14.75], [-11.53, 12.23, 14.75], [-11.53, 10.87, 16.67], [-9.61, 14.94, 16.67], [-9.61, 13.59, 18.6], [-11.53, 12.23, 18.6], [-11.53, 10.86, 20.49], [-9.61, 14.93, 20.53], [-9.61, 13.6, 22.5], [-11.53, 12.23, 22.42], [-11.53, 10.5, 23.96], [-9.61, 14.81, 24.55], [-5.77, 7.77, 7.47], [-7.69, 6.64, 6.87], [-7.69, 5.44, 8.92], [-5.77, 9.51, 9.0], [-5.76, 8.14, 10.93], [-7.69, 6.77, 10.9], [-7.69, 5.43, 12.83], [-5.76, 9.51, 12.83], [-5.76, 8.15, 14.75], [-7.69, 6.79, 14.75], [-7.69, 5.43, 16.67], [-5.76, 9.51, 16.67], [-5.76, 8.15, 18.6], [-7.69, 6.79, 18.6], [-3.84, 10.86, 20.49], [-5.76, 9.5, 20.53], [-5.77, 8.17, 22.5], [-7.68, 6.8, 22.42], [-3.85, 10.51, 23.95], [-5.78, 9.39, 24.54], [-9.61, 7.77, 7.47], [-7.69, 12.07, 6.87], [-7.69, 10.87, 8.92], [-9.61, 9.51, 9.0], [-9.61, 8.14, 10.93], [-7.69, 12.2, 10.9], [-7.69, 10.87, 12.83], [-9.61, 9.51, 12.83], [-9.61, 8.15, 14.75], [-7.69, 12.23, 14.75], [-7.69, 10.87, 16.67], [-9.61, 9.51, 16.67], [-9.61, 8.15, 18.6], [-7.69, 12.23, 18.6], [-7.68, 10.86, 20.49], [-9.61, 9.5, 20.52], [-9.6, 8.16, 22.48], [-7.69, 12.25, 22.41], [-7.69, 10.53, 23.95], [-9.59, 9.37, 24.52], [-1.93, 7.77, 7.47], [-3.85, 6.64, 6.87], [-3.84, 5.44, 8.92], [-5.77, 4.08, 9.0], [-1.92, 8.14, 10.93], [-3.84, 6.77, 10.9], [-3.84, 5.43, 12.83], [-1.92, 9.51, 12.83], [-1.92, 8.15, 14.75], [-3.84, 6.79, 14.75], [-3.84, 5.43, 16.67], [-1.92, 9.51, 16.67], [-1.92, 8.15, 18.6], [-3.84, 6.79, 18.6], [-3.84, 5.42, 20.49], [-1.92, 9.49, 20.53], [-1.92, 8.16, 22.5], [-3.85, 6.81, 22.42], [-3.86, 5.09, 23.96], [-1.93, 9.37, 24.54], [-13.46, 13.21, 7.47], [-0.01, 1.2, 6.87], [-0.0, 0.0, 8.92], [1.92, 4.08, 9.0], [-13.45, 13.57, 10.93], [-0.0, 1.34, 10.9], [0.0, 0.0, 12.83], [1.92, 4.08, 12.83], [1.92, 2.72, 14.75], [0.0, 1.36, 14.75], [0.0, 0.0, 16.67], [1.92, 4.08, 16.67], [1.92, 2.72, 18.6], [0.0, 1.36, 18.6], [-11.53, 16.29, 20.49], [1.92, 4.06, 20.52], [-13.45, 13.58, 22.47], [-0.01, 1.36, 22.43], [-11.54, 15.93, 23.98], [1.91, 3.89, 24.53], [-1.93, 2.34, 7.47], [-0.01, 6.64, 6.87], [-0.0, 5.44, 8.92], [-1.92, 4.08, 9.0], [-1.92, 2.7, 10.93], [-0.0, 6.77, 10.9], [0.0, 5.43, 12.83], [-1.92, 4.08, 12.83], [-1.92, 2.72, 14.75], [0.0, 6.79, 14.75], [0.0, 5.43, 16.67], [-1.92, 4.08, 16.67], [-1.92, 2.72, 18.6], [-0.0, 6.79, 18.6], [-0.0, 5.42, 20.49], [-1.92, 4.06, 20.54], [-1.93, 2.73, 22.51], [-0.0, 6.79, 22.43], [-0.0, 5.06, 23.97], [-1.94, 3.95, 24.55], [-7.98, 7.53, 39.21], [-9.58, 10.69, 38.63], [-7.58, 9.28, 37.2], [-6.69, 6.63, 37.01], [-9.81, 8.84, 35.59], [-6.29, 8.38, 34.99], [-9.39, 10.56, 31.84], [-7.81, 7.41, 31.24], [-9.81, 8.82, 29.83], [-10.69, 11.49, 29.65], [-7.58, 9.28, 28.21], [-11.14, 9.74, 27.66], [-13.11, 11.15, 39.21], [0.67, 3.45, 38.63], [-12.7, 12.91, 37.2], [-11.82, 10.25, 37.01], [0.43, 1.59, 35.59], [-11.41, 12.0, 34.99], [0.85, 3.33, 31.86], [-12.93, 11.02, 31.26], [0.44, 1.58, 29.85], [-0.45, 4.23, 29.66], [-12.69, 12.9, 28.22], [-0.82, 2.47, 27.65], [-2.86, 3.91, 39.21], [-4.45, 7.07, 38.63], [-2.45, 5.66, 37.2], [-1.57, 3.0, 37.01], [-4.69, 5.21, 35.59], [-1.16, 4.76, 34.99], [-4.28, 6.96, 31.84], [-2.69, 3.8, 31.27], [-4.69, 5.21, 29.83], [-5.57, 7.88, 29.64], [-2.44, 5.66, 28.21], [-5.98, 6.14, 27.62], [-6.06, 10.25, 39.21], [-7.66, 13.41, 38.63], [-5.65, 12.0, 37.2], [-4.77, 9.34, 37.01], [-7.89, 11.55, 35.59], [-4.36, 11.1, 34.99], [-7.47, 13.28, 31.84], [-5.88, 10.13, 31.25], [-7.89, 11.54, 29.83], [-8.79, 14.19, 29.65], [-5.65, 11.99, 28.2], [-9.18, 12.44, 27.63], [-11.19, 13.87, 39.21], [2.59, 6.17, 38.63], [-10.78, 15.62, 37.2], [-9.9, 12.97, 37.01], [2.36, 4.31, 35.59], [-9.49, 14.72, 34.99], [2.77, 6.04, 31.86], [-11.02, 13.75, 31.27], [2.35, 4.3, 29.84], [1.49, 6.99, 29.66], [-10.79, 15.62, 28.23], [1.05, 5.24, 27.67], [-0.94, 6.63, 39.21], [-2.53, 9.79, 38.63], [-0.53, 8.38, 37.2], [0.35, 5.72, 37.01], [-2.77, 7.93, 35.59], [0.76, 7.47, 34.99], [-2.35, 9.68, 31.84], [-0.76, 6.51, 31.26], [-2.76, 7.92, 29.83], [-3.64, 10.58, 29.63], [-0.51, 8.38, 28.22], [-4.03, 8.82, 27.64]], "relaxed_positions_A": [[-9.61, 13.21, 7.47], [-11.53, 12.07, 6.87], [-11.53, 10.87, 8.92], [-13.45, 9.51, 9.0], [-9.61, 13.57, 10.93], [-11.53, 12.2, 10.9], [-11.53, 10.87, 12.83], [-13.45, 9.51, 12.83], [-9.61, 13.59, 14.75], [-11.53, 12.23, 14.75], [-11.53, 10.87, 16.67], [-9.61, 14.94, 16.67], [-9.61, 13.59, 18.6], [-11.53, 12.23, 18.6], [-11.53, 10.86, 20.5], [-9.61, 14.93, 20.53], [-9.6, 13.6, 22.51], [-11.52, 12.23, 22.42], [-11.52, 10.5, 23.96], [-9.6, 14.8, 24.56], [-5.77, 7.77, 7.47], [-7.69, 6.64, 6.87], [-7.69, 5.44, 8.92], [-5.77, 9.51, 9.0], [-5.76, 8.14, 10.93], [-7.69, 6.77, 10.9], [-7.69, 5.43, 12.83], [-5.76, 9.51, 12.83], [-5.76, 8.15, 14.75], [-7.69, 6.79, 14.75], [-7.69, 5.43, 16.67], [-5.76, 9.51, 16.67], [-5.76, 8.15, 18.6], [-7.69, 6.79, 18.6], [-3.84, 10.86, 20.5], [-5.76, 9.49, 20.53], [-5.77, 8.17, 22.5], [-7.68, 6.8, 22.43], [-3.85, 10.5, 23.96], [-5.78, 9.36, 24.55], [-9.61, 7.77, 7.47], [-7.69, 12.07, 6.87], [-7.69, 10.87, 8.92], [-9.61, 9.51, 9.0], [-9.61, 8.14, 10.93], [-7.69, 12.2, 10.9], [-7.69, 10.87, 12.83], [-9.61, 9.51, 12.83], [-9.61, 8.15, 14.75], [-7.69, 12.23, 14.75], [-7.69, 10.87, 16.67], [-9.61, 9.51, 16.67], [-9.61, 8.15, 18.6], [-7.69, 12.23, 18.6], [-7.68, 10.86, 20.5], [-9.6, 9.49, 20.52], [-9.6, 8.17, 22.49], [-7.68, 12.25, 22.43], [-7.69, 10.51, 23.96], [-9.59, 9.35, 24.54], [-1.93, 7.77, 7.47], [-3.85, 6.64, 6.87], [-3.84, 5.44, 8.92], [-5.77, 4.08, 9.0], [-1.92, 8.14, 10.93], [-3.84, 6.77, 10.9], [-3.84, 5.43, 12.83], [-1.92, 9.51, 12.83], [-1.92, 8.15, 14.75], [-3.84, 6.79, 14.75], [-3.84, 5.43, 16.67], [-1.92, 9.51, 16.67], [-1.92, 8.15, 18.6], [-3.84, 6.79, 18.6], [-3.84, 5.42, 20.5], [-1.92, 9.49, 20.53], [-1.92, 8.16, 22.51], [-3.85, 6.81, 22.43], [-3.86, 5.08, 23.97], [-1.93, 9.36, 24.56], [-13.46, 13.21, 7.47], [-0.01, 1.2, 6.87], [-0.0, 0.0, 8.92], [1.92, 4.08, 9.0], [-13.45, 13.57, 10.93], [-0.0, 1.34, 10.9], [0.0, 0.0, 12.83], [1.92, 4.08, 12.83], [1.92, 2.72, 14.75], [0.0, 1.36, 14.75], [0.0, 0.0, 16.67], [1.92, 4.08, 16.67], [1.92, 2.72, 18.6], [0.0, 1.36, 18.6], [-11.53, 16.29, 20.5], [1.92, 4.06, 20.53], [-13.44, 13.59, 22.49], [-0.0, 1.36, 22.44], [-11.53, 15.93, 23.98], [1.92, 3.89, 24.54], [-1.93, 2.34, 7.47], [-0.01, 6.64, 6.87], [-0.0, 5.44, 8.92], [-1.92, 4.08, 9.0], [-1.92, 2.7, 10.93], [-0.0, 6.77, 10.9], [0.0, 5.43, 12.83], [-1.92, 4.08, 12.83], [-1.92, 2.72, 14.75], [0.0, 6.79, 14.75], [0.0, 5.43, 16.67], [-1.92, 4.08, 16.67], [-1.92, 2.72, 18.6], [0.0, 6.79, 18.6], [-0.0, 5.43, 20.5], [-1.92, 4.06, 20.53], [-1.92, 2.73, 22.51], [0.0, 6.8, 22.44], [0.0, 5.06, 23.97], [-1.94, 3.94, 24.55], [-8.14, 7.64, 39.26], [-9.74, 10.8, 38.67], [-7.73, 9.39, 37.25], [-6.85, 6.73, 37.05], [-9.97, 8.94, 35.64], [-6.44, 8.48, 35.04], [-9.36, 10.54, 31.88], [-7.83, 7.43, 31.26], [-9.81, 8.83, 29.85], [-10.69, 11.49, 29.7], [-7.55, 9.27, 28.24], [-11.16, 9.77, 27.69], [-13.27, 11.26, 39.26], [0.51, 3.55, 38.67], [-12.86, 13.01, 37.25], [-11.97, 10.35, 37.05], [0.28, 1.69, 35.64], [-11.57, 12.11, 35.04], [0.87, 3.31, 31.9], [-12.95, 11.04, 31.3], [0.44, 1.58, 29.89], [-0.45, 4.24, 29.7], [-12.68, 12.89, 28.27], [-0.85, 2.49, 27.69], [-3.02, 4.01, 39.26], [-4.61, 7.17, 38.67], [-2.61, 5.76, 37.25], [-1.73, 3.11, 37.05], [-4.85, 5.32, 35.64], [-1.32, 4.86, 35.04], [-4.25, 6.94, 31.87], [-2.71, 3.81, 31.29], [-4.69, 5.21, 29.85], [-5.56, 7.87, 29.68], [-2.43, 5.65, 28.25], [-6.01, 6.16, 27.65], [-6.22, 10.35, 39.26], [-7.81, 13.51, 38.67], [-5.81, 12.1, 37.25], [-4.93, 9.45, 37.05], [-8.05, 11.66, 35.64], [-4.52, 11.2, 35.04], [-7.44, 13.27, 31.87], [-5.9, 10.14, 31.27], [-7.89, 11.55, 29.85], [-8.78, 14.19, 29.69], [-5.64, 11.99, 28.23], [-9.21, 12.47, 27.66], [-11.34, 13.98, 39.26], [2.43, 6.27, 38.67], [-10.93, 15.73, 37.25], [-10.05, 13.07, 37.05], [2.2, 4.41, 35.64], [-9.65, 14.82, 35.04], [2.8, 6.02, 31.9], [-11.03, 13.76, 31.29], [2.35, 4.3, 29.87], [1.49, 6.97, 29.71], [-10.77, 15.61, 28.27], [1.01, 5.26, 27.69], [-1.1, 6.73, 39.26], [-2.69, 9.89, 38.67], [-0.69, 8.48, 37.25], [0.2, 5.82, 37.05], [-2.92, 8.03, 35.64], [0.6, 7.58, 35.04], [-2.33, 9.66, 31.87], [-0.78, 6.52, 31.29], [-2.76, 7.93, 29.86], [-3.64, 10.58, 29.67], [-0.49, 8.37, 28.27], [-4.06, 8.84, 27.67]], "largest_force_eV_per_A": 0.041}, "notes_on_the_results": {"warnings": ["WTe₂ has few states at its Fermi level, which its faces, strain or doping can therefore move, and it's calculated without spin–orbit coupling."]}, "run_times": ["structure search with the learned potential PET-MAD and D3 (192 atoms): 324 s on 16 vCPUs (AMD EPYC).", "r²SCAN+rVV10 potentials and edges of a bulk crystal in our DFT code (2 atoms): 3 s on 16 vCPUs (AMD EPYC).", "HSE06 band edges of a bulk crystal in our DFT code (2 atoms): 8 s on 16 vCPUs (Intel Xeon).", "r²SCAN+rVV10 relaxation of a slab in our DFT code, 3 runs (72 to 192 atoms): 149 to 2,169 s each on 16 vCPUs (Intel Xeon).", "r²SCAN+rVV10 single point of a slab in our DFT code (192 atoms): 298 s on 60 vCPUs (AMD EPYC).", "r²SCAN+rVV10 single point of a slab in our DFT code, 2 runs (72 to 120 atoms): 269 to 324 s each on 16 vCPUs (Intel Xeon)."]}